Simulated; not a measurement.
{"material": "Fm-3m SrO(100) on Fd-3m ZnCr₂O₄(100)", "family": "junctions of semiconductors and insulators", "design": {"substrate": "ZnCr2O4", "film": "SrO", "fit": 1}, "method": "One abrupt interface between two stoichiometric slabs in vacuum, at 0 K, with the film strained to the substrate. Indices are on the axes of each space group's standard setting. Each crystal was relaxed beforehand in r²SCAN+rVV10 in VASP. The learned potential PET-MAD ranked its faces and endings, and with D3 chose the arrangement, and but for magnetic metals and some other magnets set the film's thinning and inner displacements and each slab's far face, which DFT holds as they are. r²SCAN+rVV10 in our DFT code (PAW, 480 eV, dipole correction) relaxed up to 6 Å on each side of the interface, and the same atoms of each slab alone, for up to three pairs of endings. The values are those of the pair with the highest work of separation less the cost of its two cuts, which is the potential's less what the bare slabs gain in DFT. Band edges are those of the unstrained bulk crystals in HSE06, plus any spin–orbit shift from r²SCAN in VASP, lined up by the atoms' potentials in each slab's middle, and followed to the interface along any field there.", "check_against_measurements": {"summary": "The valence offsets were compared with published measurements on 103 pairs, whatever face was measured, and the conduction offsets on 40, many of them derived from measured gaps. They were 0.91 and 0.93 eV off (root mean square). Half of the valence offsets were within 0.38 eV, but 19 missed by over 1 eV, and the worst by 3.9 eV. Sorted afterwards, those with a face that is said to be made neutral by a partly filled plane, or with a warning of a field, did no better than predicting no change, and those with a gap of over 6 eV were about 1.2 eV off. The work and the dipole are unchecked. About a fifth of the library was added after this comparison: most of its magnets, ordered alloys and semimetals, every crystal of over 24 atoms, and those with Pr, Nd or a noble gas.", "properties": {"valence offset": {"bar": "missed, with a mean error in a change of 0.92 eV, against a bar of 0.35 and 1.76 for predicting no change", "least_change_taken_as_resolved": "0.95 eV"}, "conduction offset": {"bar": "missed, with a mean error in a change of 0.70 eV, against a bar of 0.35 and 1.42 for predicting no change", "least_change_taken_as_resolved": "0.95 eV"}}}, "known_limit": "Our DFT code often warns that a k-mesh, which is shifted off Γ, lacks the crystal's symmetry. For 107 bulk crystals with that warning, the HSE06 gaps were within 0.1 eV of VASP's. Its effect on the slabs is untested.", "warnings": ["HSE06 can miss a magnet's gap by over 1 eV. It makes those of iron(III)'s and chromium(III)'s oxides too wide, and those of manganese(II)'s compounds too narrow.", "Nothing tests how far the two crystals would react in time, or whether this interface could be grown. Other faces, endings or oxygen contents can give very different values."], "caution": "Some of these results are doubtful; see the notes after them.", "substrate": {"formula": "ZnCr2O4", "space_group": "Fd-3m", "lattice_lengths_A": [8.343, 8.343, 8.243], "face": "(100)", "cells_in_the_ending": 1, "outer_planes_before_relaxing": "CrO₂, Zn at 1.1 Å, Cr₂O₄ at 2.2 Å (the cut goes through a plane of Cr₂O₄, and leaves it partly filled, with CrO₂)", "on_the_relaxed_bare_face": "each element's outermost atom lies at a depth of 0.0 Å for O, 0.3 Å for Cr and 1.1 Å for Zn", "space_group_note": "The group is that without the spins. The cell was relaxed in a magnetic order of lower symmetry.", "hse06_gap_eV": 4.26, "r2scan_rvv10_gap_without_spin_orbit_coupling_eV": 2.34, "spin_orbit_coupling_included": false, "bare_ionisation_energy_eV": 7.56, "bare_electron_affinity_eV": 3.3}, "film": {"formula": "SrO", "space_group": "Fm-3m", "lattice_lengths_A": [5.149, 5.149, 5.149], "face": "(100)", "cells_in_the_ending": 1, "outer_planes_before_relaxing": "SrO, SrO at 2.6 Å", "on_the_relaxed_bare_face": "each element's outermost atom lies at a depth of 0.0 Å for Sr and 0.1 Å for O", "note": "The lattice lengths are the unstrained crystal's, and the bare levels the strained film's.", "hse06_gap_eV": 4.77, "r2scan_rvv10_gap_without_spin_orbit_coupling_eV": 3.75, "spin_orbit_coupling_included": true, "bare_ionisation_energy_eV": 4.97, "bare_electron_affinity_eV": 0.2}, "fit": "5 cells of SrO(100) on 2 of ZnCr₂O₄(100), with [031] along [001], in 68.8 Å² and 196 atoms; the film is strained by +2.5% and +1.3% in the plane and −0.7% along its normal", "values": {"valence_offset_eV": 0.26, "conduction_offset_eV": 0.77, "work_of_separation_J_per_m2": 1.4, "shortest_distance_across_A": 1.86, "interface_dipole_eV": -2.33, "alignment": "staggered (type II), with the lower conduction edge in ZnCr₂O₄ and the higher valence edge in SrO"}, "standard_errors": {}, "definitions": {"valence_offset_eV": "The film's valence edge less the substrate's.", "conduction_offset_eV": "The film's conduction edge less the substrate's.", "work_of_separation_J_per_m2": "The energy to part the interface into two relaxed slabs, with the film still strained.", "shortest_distance_across_A": "The shortest distance between an atom of the substrate and one of the film.", "interface_dipole_eV": "How far joining raises the film's levels against the substrate's, from where a common vacuum level puts them."}, "search": ["the learned potential PET-MAD, with D3's dispersion, relaxed 32 placings of 2 pairs of endings, and has a work of separation of 1.49 J/m² for this one", "ZnCr₂O₄ ends, before relaxing and in one cell of its face, in CrO₂, Zn at 1.1 Å, Cr₂O₄ at 2.2 Å (the cut goes through a plane of Cr₂O₄, and leaves it partly filled, with CrO₂)", "SrO ends, before relaxing and in one cell of its face, in SrO, SrO at 2.6 Å", "the potential has no spin, and was given Ga in place of Cr"], "other_endings": ["in the same DFT with ZnCr₂O₄ ending in another arrangement of the same planes, which ranks 0.06 J/m² behind: valence offset +0.07 eV, conduction offset +0.59 eV, dipole −2.60 eV and work of separation 1.44 J/m², with a bare ionisation energy of 7.64 eV for ZnCr₂O₄ and O–Cr nearest across (its joined cell's furthest atom, of Cr, moved 0.96 Å; less sure, for states deep in a bare slab's gap)"], "bonding": "shortest distance across 1.86 Å (O–Cr, the film's atom first); contacts within 1.17 times their covalent radii and 0.7 Å of both atoms' shortest: O–Cr 2.9 per nm² at 1.86–1.97 Å, Sr–O 8.7 per nm² at 2.35–3.02 Å", "magnetism": ["bulk ZnCr₂O₄ is antiferromagnetic, with 2.8 µB on Cr, which came lowest from 2 collinear starts in VASP's r²SCAN before it was relaxed, by 16 meV for each magnetic atom; longer and non-collinear orders weren't tried, and the real crystal's may differ", "in our DFT code's spheres, which differ from VASP's, its magnetic atoms nearest the interface have 2.1 µB on Cr, against 1.4 to 2.4 µB on Cr at the bare face; inside the slab they have 2.4 µB on Cr", "ZnCr₂O₄'s cells are counted as magnetic ones, and its slab's moments needn't cancel", "ZnCr₂O₄'s edges leave out spin–orbit coupling", "with spins started as in the bulk, the joined cell has −0.3 µB, and its parts −0.2"], "moments_of_the_structures_atoms_bohr_magnetons": [-0.08, -0.04, 2.0, -0.0, 0.03, -0.0, 2.35, -2.35, -0.01, 0.01, 0.0, 0.01, 0.0, 2.39, -2.39, -0.01, 0.01, 0.0, -0.01, 0.01, 2.4, -2.4, -0.01, 0.01, -0.0, -0.01, 0.01, 2.4, -2.4, -0.01, 0.01, 0.0, -0.01, 0.01, 2.4, -2.4, -0.01, 0.01, -0.0, -0.01, 0.01, 2.4, -2.4, -0.01, 0.01, -0.0, -0.01, 0.01, 2.38, -2.4, -0.01, 0.01, -0.0, -0.01, 0.0, 2.36, -2.47, -0.0, -0.0, -0.0, -2.08, -0.03, 0.01, -0.08, -0.04, 2.0, -0.0, 0.03, -0.0, 2.35, -2.35, -0.01, 0.01, 0.0, 0.01, 0.0, 2.39, -2.39, -0.01, 0.01, 0.0, -0.01, 0.01, 2.4, -2.4, -0.01, 0.01, -0.0, -0.01, 0.01, 2.4, -2.4, -0.01, 0.01, -0.0, -0.01, 0.01, 2.4, -2.4, -0.01, 0.01, 0.0, -0.01, 0.01, 2.4, -2.4, -0.01, 0.01, -0.0, -0.01, 0.01, 2.37, -2.38, 0.0, -0.0, -0.0, -0.02, 0.02, 2.31, -2.3, -0.01, 0.0, -0.0, -2.08, 0.0, 0.01, 0.0, -0.0, -0.0, 0.0, 0.0, 0.0, 0.0, 0.0, -0.0, 0.0, -0.0, 0.0, -0.0, -0.03, -0.0, 0.0, -0.0, 0.0, -0.0, -0.0, -0.0, -0.0, -0.0, -0.0, -0.0, -0.0, -0.0, -0.0, 0.0, -0.0, -0.0, 0.0, -0.0, 0.0, 0.0, -0.0, -0.0, 0.0, -0.0, -0.0, -0.0, -0.01, -0.0, -0.0, 0.0, 0.0, -0.0, 0.0, 0.0, -0.0, -0.0, 0.0, 0.0, -0.0, -0.0, 0.01, -0.0, -0.0, -0.0, -0.0, -0.0, 0.0, 0.0, -0.0, -0.0, 0.0, 0.0, -0.0, -0.0, -0.0], "structure": {"cell_A": [[5.794, 5.864, 0.0], [-5.934, 5.864, 0.0], [0.0, 0.0, 50.4]], "symbols": "O O Cr Zn O O Cr Cr O O Zn O O Cr Cr O O Zn O O Cr Cr O O Zn O O Cr Cr O O Zn O O Cr Cr O O Zn O O Cr Cr O O Zn O O Cr Cr O O Zn O O Cr Cr O O Zn Cr O O O O Cr Zn O O Cr Cr O O Zn O O Cr Cr O O Zn O O Cr Cr O O Zn O O Cr Cr O O Zn O O Cr Cr O O Zn O O Cr Cr O O Zn O O Cr Cr O O Zn O O Cr Cr O O Zn Cr O O Sr O Sr O Sr O Sr O Sr O Sr O Sr O Sr O Sr O Sr O Sr O Sr O Sr O Sr O Sr O Sr O Sr O Sr O Sr O Sr O Sr O Sr O Sr O Sr O Sr O Sr O Sr O Sr O Sr O Sr O Sr O Sr O Sr O Sr O Sr O", "substrate_atoms": 126, "positions_from_the_learned_potential_A": [[-0.29, 5.89, 6.95], [0.96, 3.13, 7.05], [0.5, 1.51, 7.36], [0.01, 4.42, 8.05], [-1.78, 7.4, 9.13], [-4.36, 7.26, 9.11], [-2.94, 5.92, 9.35], [2.83, 2.92, 9.28], [1.6, 4.45, 9.37], [4.19, 4.4, 9.27], [-0.09, 1.46, 10.28], [2.88, 3.07, 11.25], [2.91, 5.73, 11.28], [-1.58, 10.24, 11.32], [1.42, 4.42, 11.34], [-0.07, 5.73, 11.42], [-0.11, 8.92, 11.42], [-3.02, 7.35, 12.4], [1.29, 4.42, 13.32], [-1.47, 10.24, 13.32], [-0.04, 2.93, 13.42], [-0.0, 0.0, 13.42], [-1.43, 7.31, 13.52], [1.33, 1.48, 13.52], [2.88, 4.4, 14.46], [-0.09, 5.99, 15.4], [-0.02, 2.81, 15.4], [1.45, 1.47, 15.5], [-1.55, 7.33, 15.5], [-3.02, 8.67, 15.6], [-3.02, 5.99, 15.6], [-0.05, 4.4, 16.54], [-1.68, 7.35, 17.49], [-4.36, 7.31, 17.49], [-3.0, 5.86, 17.59], [-3.04, 8.8, 17.59], [1.54, 4.38, 17.69], [4.22, 4.42, 17.69], [-0.02, 1.47, 18.63], [2.88, 3.05, 19.57], [2.88, 5.74, 19.57], [-1.59, 10.26, 19.67], [1.41, 4.4, 19.67], [-0.05, 5.74, 19.77], [-0.12, 8.92, 19.77], [-3.08, 7.33, 20.7], [1.28, 4.4, 21.69], [-1.45, 10.27, 21.69], [-0.03, 2.94, 21.77], [-5.91, 5.88, 21.75], [-1.43, 7.28, 21.77], [1.3, 1.49, 21.92], [2.86, 4.44, 22.86], [-0.09, 6.06, 23.78], [-0.11, 2.8, 23.86], [1.44, 1.57, 23.94], [-1.61, 7.29, 23.67], [-2.95, 8.63, 23.9], [-3.08, 5.96, 23.97], [-0.1, 4.48, 25.08], [2.85, 3.13, 26.19], [1.49, 4.31, 26.08], [-1.33, 9.45, 26.03], [5.57, 5.89, 6.95], [0.89, 8.99, 7.05], [0.43, 7.37, 7.36], [-0.06, 10.28, 8.05], [4.08, 7.4, 9.13], [1.5, 7.26, 9.11], [2.92, 5.92, 9.35], [2.76, 8.78, 9.28], [-4.26, 4.45, 9.37], [-1.68, 4.4, 9.27], [-0.16, 7.32, 10.28], [-2.99, 3.07, 11.25], [-2.96, 5.73, 11.28], [-1.51, 4.37, 11.32], [-4.44, 4.42, 11.34], [-0.14, 11.59, 11.42], [-0.04, 3.06, 11.42], [2.85, 7.35, 12.4], [1.22, 10.28, 13.32], [-1.4, 4.38, 13.32], [-0.11, 8.8, 13.42], [-0.07, 5.86, 13.42], [-1.36, 1.45, 13.52], [1.26, 7.35, 13.52], [-2.98, 4.4, 14.46], [-0.02, 0.12, 15.4], [-0.09, 8.67, 15.4], [1.38, 7.33, 15.5], [-1.48, 1.47, 15.5], [2.85, 8.67, 15.6], [2.84, 5.99, 15.6], [-0.12, 10.26, 16.54], [4.19, 7.35, 17.49], [1.5, 7.31, 17.49], [2.86, 5.86, 17.59], [2.83, 8.8, 17.59], [-4.33, 4.38, 17.69], [-1.64, 4.42, 17.69], [-0.09, 7.33, 18.63], [-2.99, 3.05, 19.57], [-2.98, 5.74, 19.57], [-1.52, 4.4, 19.67], [-4.45, 4.4, 19.67], [-0.12, 11.61, 19.77], [-0.05, 3.05, 19.77], [2.86, 7.33, 20.67], [1.22, 10.28, 21.68], [-1.39, 4.38, 21.69], [-0.1, 8.79, 21.71], [-0.07, 5.85, 21.73], [-1.34, 1.48, 21.82], [1.25, 7.32, 21.79], [-2.99, 4.32, 22.86], [-0.06, 0.19, 23.82], [-0.08, 8.6, 23.67], [1.44, 7.31, 23.72], [4.21, 7.38, 23.74], [2.78, 8.63, 24.06], [2.87, 6.06, 23.95], [-0.64, 10.26, 24.56], [-3.28, 5.66, 25.95], [-4.11, 7.35, 25.86], [-1.61, 5.04, 26.14], [2.03, 5.37, 43.45], [-2.7, 8.88, 43.39], [-2.7, 8.9, 40.93], [2.03, 5.37, 40.93], [2.03, 5.37, 38.37], [-2.71, 8.89, 38.37], [-2.71, 8.89, 35.82], [2.03, 5.37, 35.82], [2.03, 5.37, 33.26], [-2.71, 8.89, 33.26], [-2.74, 8.87, 30.64], [2.06, 5.36, 30.75], [2.03, 5.5, 28.1], [-2.84, 8.73, 28.12], [-0.38, 10.07, 43.45], [0.83, 7.71, 43.39], [0.83, 7.72, 40.93], [-0.38, 10.06, 40.93], [-0.37, 10.06, 38.37], [0.83, 7.72, 38.37], [0.83, 7.72, 35.82], [-0.37, 10.06, 35.82], [-0.37, 10.06, 33.26], [0.83, 7.72, 33.26], [0.86, 7.75, 30.71], [-0.36, 10.07, 30.7], [-0.39, 10.03, 28.1], [0.88, 7.71, 28.28], [0.9, 1.86, 43.45], [-3.84, 5.37, 43.39], [-3.84, 5.38, 40.93], [0.89, 1.86, 40.93], [0.9, 1.86, 38.37], [-3.84, 5.37, 38.37], [-3.84, 5.37, 35.82], [0.9, 1.86, 35.82], [0.9, 1.86, 33.26], [-3.84, 5.37, 33.26], [-3.83, 5.38, 30.71], [0.93, 1.78, 30.72], [0.69, 1.99, 28.07], [-3.99, 5.18, 27.61], [-1.51, 6.55, 43.45], [-0.3, 4.19, 43.39], [-0.3, 4.2, 40.93], [-1.51, 6.55, 40.93], [-1.5, 6.55, 38.37], [-0.3, 4.2, 38.37], [-0.3, 4.2, 35.82], [-1.5, 6.55, 35.82], [-1.5, 6.55, 33.26], [-0.3, 4.2, 33.26], [-0.3, 4.2, 30.78], [-1.55, 6.56, 30.7], [-1.22, 6.49, 28.13], [-0.36, 4.16, 28.5], [-2.64, 3.03, 43.45], [4.36, 6.54, 43.39], [4.36, 6.55, 40.93], [-2.64, 3.03, 40.93], [-2.64, 3.03, 38.37], [4.36, 6.55, 38.37], [4.36, 6.55, 35.82], [-2.64, 3.03, 35.82], [-2.64, 3.03, 33.26], [4.36, 6.55, 33.26], [4.35, 6.55, 30.68], [-2.68, 3.09, 30.74], [-2.55, 3.05, 27.98], [4.33, 6.6, 28.24]], "relaxed_positions_A": [[-0.29, 5.89, 6.95], [0.96, 3.13, 7.05], [0.5, 1.51, 7.36], [0.01, 4.42, 8.05], [-1.78, 7.4, 9.13], [-4.36, 7.26, 9.11], [-2.94, 5.92, 9.35], [2.83, 2.92, 9.28], [1.6, 4.45, 9.37], [4.19, 4.4, 9.27], [-0.09, 1.46, 10.28], [2.88, 3.07, 11.25], [2.91, 5.73, 11.28], [-1.58, 10.24, 11.32], [1.42, 4.42, 11.34], [-0.07, 5.73, 11.42], [-0.11, 8.92, 11.42], [-3.02, 7.35, 12.4], [1.29, 4.42, 13.32], [-1.47, 10.24, 13.32], [-0.04, 2.93, 13.42], [0.0, 0.0, 13.42], [-1.43, 7.31, 13.52], [1.33, 1.48, 13.52], [2.88, 4.4, 14.46], [-0.09, 5.99, 15.4], [-0.02, 2.81, 15.4], [1.45, 1.47, 15.5], [-1.55, 7.33, 15.5], [-3.02, 8.67, 15.6], [-3.02, 5.99, 15.6], [-0.05, 4.4, 16.54], [-1.68, 7.35, 17.49], [-4.36, 7.31, 17.49], [-3.0, 5.86, 17.59], [-3.04, 8.8, 17.59], [1.54, 4.38, 17.69], [4.22, 4.42, 17.69], [-0.02, 1.47, 18.63], [2.88, 3.05, 19.57], [2.88, 5.74, 19.57], [-1.59, 10.26, 19.67], [1.41, 4.4, 19.67], [-0.05, 5.74, 19.77], [-0.12, 8.92, 19.77], [-3.05, 7.33, 20.72], [1.3, 4.42, 21.65], [-1.46, 10.25, 21.67], [-0.03, 2.96, 21.78], [-5.92, 5.88, 21.74], [-1.43, 7.3, 21.84], [1.31, 1.51, 21.87], [2.84, 4.42, 22.87], [-0.07, 6.0, 23.73], [-0.05, 2.84, 23.77], [1.47, 1.51, 23.89], [-1.58, 7.3, 23.78], [-2.97, 8.66, 23.96], [-3.06, 6.0, 23.93], [-0.1, 4.44, 25.03], [2.92, 3.03, 26.05], [1.47, 4.13, 26.06], [-1.34, 9.62, 26.0], [5.57, 5.89, 6.95], [0.89, 8.99, 7.05], [0.43, 7.37, 7.36], [-0.06, 10.28, 8.05], [4.08, 7.4, 9.13], [1.5, 7.26, 9.11], [2.92, 5.92, 9.35], [2.76, 8.78, 9.28], [-4.26, 4.45, 9.37], [-1.68, 4.4, 9.27], [-0.16, 7.32, 10.28], [-2.99, 3.07, 11.25], [-2.96, 5.73, 11.28], [-1.51, 4.37, 11.32], [-4.44, 4.42, 11.34], [-0.14, 11.59, 11.42], [-0.04, 3.06, 11.42], [2.85, 7.35, 12.4], [1.22, 10.28, 13.32], [-1.4, 4.38, 13.32], [-0.11, 8.8, 13.42], [-0.07, 5.86, 13.42], [-1.36, 1.45, 13.52], [1.26, 7.35, 13.52], [-2.98, 4.4, 14.46], [-0.02, 0.12, 15.4], [-0.09, 8.67, 15.4], [1.38, 7.33, 15.5], [-1.48, 1.47, 15.5], [2.85, 8.67, 15.6], [2.84, 5.99, 15.6], [-0.12, 10.26, 16.54], [4.19, 7.35, 17.49], [1.5, 7.31, 17.49], [2.86, 5.86, 17.59], [2.83, 8.8, 17.59], [-4.33, 4.38, 17.69], [-1.64, 4.42, 17.69], [-0.09, 7.33, 18.63], [-2.99, 3.05, 19.57], [-2.98, 5.74, 19.57], [-1.52, 4.4, 19.67], [-4.45, 4.4, 19.67], [-0.12, 11.61, 19.77], [-0.05, 3.05, 19.77], [2.85, 7.33, 20.69], [1.22, 10.28, 21.65], [-1.41, 4.38, 21.65], [-0.11, 8.79, 21.74], [-0.07, 5.84, 21.76], [-1.35, 1.47, 21.83], [1.25, 7.34, 21.82], [-2.99, 4.38, 22.86], [-0.04, 0.19, 23.72], [-0.06, 8.61, 23.68], [1.45, 7.3, 23.72], [4.23, 7.39, 23.73], [2.81, 8.64, 23.94], [2.88, 6.05, 23.89], [-0.5, 10.29, 24.54], [-3.38, 5.6, 25.96], [-4.2, 7.28, 25.82], [-1.69, 5.04, 26.01], [2.03, 5.37, 43.39], [-2.71, 8.88, 43.33], [-2.71, 8.89, 40.87], [2.02, 5.37, 40.87], [2.03, 5.37, 38.31], [-2.71, 8.89, 38.31], [-2.71, 8.89, 35.76], [2.03, 5.37, 35.76], [2.03, 5.37, 33.2], [-2.71, 8.89, 33.2], [-2.73, 8.87, 30.61], [2.06, 5.34, 30.66], [2.03, 5.44, 28.05], [-2.8, 8.75, 28.0], [-0.38, 10.06, 43.39], [0.83, 7.71, 43.33], [0.83, 7.72, 40.87], [-0.38, 10.06, 40.87], [-0.37, 10.06, 38.31], [0.83, 7.71, 38.31], [0.83, 7.71, 35.76], [-0.37, 10.06, 35.76], [-0.37, 10.06, 33.2], [0.83, 7.71, 33.2], [0.86, 7.72, 30.67], [-0.37, 10.06, 30.63], [-0.38, 10.06, 28.1], [0.87, 7.7, 28.22], [0.89, 1.85, 43.39], [-3.84, 5.36, 43.33], [-3.84, 5.37, 40.87], [0.89, 1.85, 40.87], [0.9, 1.85, 38.31], [-3.84, 5.37, 38.31], [-3.84, 5.37, 35.76], [0.9, 1.85, 35.76], [0.9, 1.85, 33.2], [-3.84, 5.37, 33.2], [-3.83, 5.38, 30.65], [0.93, 1.8, 30.64], [0.71, 2.01, 28.03], [-3.89, 5.27, 27.72], [-1.51, 6.54, 43.39], [-0.3, 4.19, 43.33], [-0.3, 4.2, 40.87], [-1.51, 6.54, 40.87], [-1.51, 6.54, 38.31], [-0.3, 4.2, 38.31], [-0.3, 4.2, 35.76], [-1.51, 6.54, 35.76], [-1.51, 6.54, 33.2], [-0.3, 4.2, 33.2], [-0.3, 4.2, 30.73], [-1.54, 6.55, 30.63], [-1.27, 6.47, 28.1], [-0.38, 4.18, 28.42], [-2.64, 3.02, 43.39], [4.36, 6.53, 43.33], [4.36, 6.54, 40.87], [-2.64, 3.02, 40.87], [-2.64, 3.02, 38.31], [4.36, 6.54, 38.31], [4.36, 6.54, 35.76], [-2.64, 3.02, 35.76], [-2.64, 3.02, 33.2], [4.36, 6.54, 33.2], [4.35, 6.54, 30.66], [-2.68, 3.06, 30.64], [-2.57, 3.0, 28.06], [4.33, 6.58, 28.22]], "largest_force_eV_per_A": 0.067}, "notes_on_the_results": {"warnings": ["The slab of ZnCr₂O₄ carries a field, by which its levels are put 0.26 eV higher at the interface than in its middle. The values are less sure for that.", "Alone, the slab of ZnCr₂O₄ has states deep in its gap, as a face that isn't fully reconstructed does. Its bare levels, the dipole and the work may therefore be far from a real surface's, and so may the line-up where the crystals hardly bond.", "The joined cell has next to no gap in r²SCAN, so the offsets depend on how the states there are filled.", "The joined cell has rearranged, moving an atom of O in ZnCr₂O₄ by 2.9 Å, and another search could end elsewhere.", "Alone, the slab of ZnCr₂O₄ has rearranged, moving an atom of O by 3.0 Å, much as in the joined cell. Its bare levels are that slab's, and the work is measured against it."]}, "run_times": ["structure search with the learned potential PET-MAD and D3 (196 atoms): 567 s on 16 vCPUs (AMD EPYC).", "r²SCAN+rVV10 potentials and edges of a bulk crystal in our DFT code, 2 runs (2 to 14 atoms): 6 to 23 s each on 16 vCPUs (AMD EPYC, Intel Xeon).", "HSE06 band edges of a bulk crystal in our DFT code, 2 runs (2 to 14 atoms): 6 to 87 s each on 16 vCPUs (AMD EPYC, Intel Xeon).", "r²SCAN+rVV10 relaxation of a slab in our DFT code, 6 runs (70 to 196 atoms): 58 to 3,949 s each on 16 vCPUs (AMD EPYC).", "r²SCAN+rVV10 single point of a slab in our DFT code, 2 runs (196 atoms): 754 to 1,117 s each on 60 vCPUs (Intel Xeon).", "r²SCAN+rVV10 single point of a slab in our DFT code, 3 runs (70 to 126 atoms): 85 to 735 s each on 16 vCPUs (AMD EPYC)."]}